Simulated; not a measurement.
{"formula": "Y2AgO4", "space_group": "I4/mmm", "property": "phonon spectrum", "method": {"name": "harmonic phonons by finite displacements in r²SCAN", "program": "Our DFT code for the forces and phonopy 4.13 for the interpolation, with our own scripts for the force constants and sums", "known_error": "In our tests of r²SCAN, 11 of 136 crystals with a measured structure had an imaginary mode, and in 7 crystals whose lowest mode was at 20i to 73i cm⁻¹, VASP's lay within 9 cm⁻¹ of it."}, "notes": ["The force constants are from frozen waves at 4 distinct wavevectors, on a superlattice that is at least 8 Å across.", "The electrons are smeared by 0.15 eV, which weakens any anomaly that comes from the Fermi surface.", "The zone's boundary is listed only where a wave doubles the cell.", "In a metal an imaginary mode can depend on the functional: in our test on a compound without moments, one of about 70i cm⁻¹ in r²SCAN was a real 75 in PBEsol.", "The k-points can move a metal's low modes far: in our tests a denser mesh raised one by half in one metal, and made a large imaginary one real in another.", "The dispersion's lines are in the reciprocal axes of the conventional cell, and run from Γ up to the wave that doubles the primitive cell. A point with * is interpolated, which is least sure for the lowest branches, and can make a real mode imaginary. On a superlattice under 10 Å across, a low mode with * can be off by half or more, as one was in our test of HfVGe.", "A negative frequency is an imaginary one.", "Wavevectors q are in the reciprocal axes of the conventional cell."], "caution": "Some of these results are doubtful; see the notes after them.", "structure": {"cell": {"a": 4.021, "c": 11.5}, "sites": [["Y", "4e", 0, 0, 0.345], ["Ag", "2a", 0, 0, 0], ["O", "4c", 0, 0.5, 0], ["O", "4d", 0, 0.5, 0.25]], "relaxed_in": "r²SCAN", "starting_structure": "a guess, made by putting other elements into a known structure and scaling its cell"}, "values": {"has_imaginary_modes": true, "most_imaginary_frequency_cm-1": -267, "most_imaginary_at": "q = (1/2, 1/2, 0)", "highest_frequency_cm-1": 729, "optical_frequencies_at_gamma_cm-1": [-87, -87, 53, 145, 145, 179, 179, 179, 226, 261, 308, 308, 355, 467, 467, 487, 729, 729], "frequencies_at_zone_boundary_cm-1": {"q = (1/2, 1/2, 0)": [-267, -105, 82, 136, 144, 146, 147, 180, 235, 267, 269, 282, 290, 296, 304, 355, 386, 538, 548, 558, 610], "q = (1/2, 0, 1/2)": [-87, -29, 76, 106, 114, 121, 128, 147, 156, 217, 226, 245, 296, 395, 396, 402, 405, 489, 495, 579, 725], "q = (0, 0, 1)": [-80, -80, 22, 22, 41, 51, 107, 107, 149, 209, 209, 212, 304, 304, 347, 395, 467, 467, 496, 729, 729]}, "dispersion_cm-1": {"(ζ, 0, 0)": {"ζ = 0": [-87, -87, 0, 0, 0, 53, 145, 145, 179, 179, 179, 226, 261, 308, 308, 355, 467, 467, 487, 729, 729], "ζ = 1/4*": [-86, -74, 51, 62, 85, 136, 140, 156, 168, 168, 196, 244, 271, 334, 352, 396, 448, 455, 494, 664, 727], "ζ = 5/12*": [-87, -87, 64, 102, 122, 129, 142, 154, 156, 176, 233, 260, 288, 374, 377, 416, 424, 471, 499, 592, 725], "ζ = 1/2*": [-87, -86, 66, 87, 122, 127, 144, 156, 171, 181, 235, 265, 293, 395, 396, 396, 409, 490, 494, 579, 725], "ζ = 3/4*": [-79, -74, 26, 59, 82, 109, 132, 144, 191, 201, 202, 239, 302, 332, 374, 414, 448, 457, 493, 664, 727], "ζ = 1": [-80, -80, 22, 22, 41, 51, 107, 107, 149, 209, 209, 212, 304, 304, 347, 395, 467, 467, 496, 729, 729]}, "(ζ, ζ, 0)": {"ζ = 0": [-87, -87, 0, 0, 0, 53, 145, 145, 179, 179, 179, 226, 261, 308, 308, 355, 467, 467, 487, 729, 729], "ζ = 1/8*": [-102, -60, 29, 46, 48, 111, 143, 159, 173, 182, 187, 235, 267, 309, 355, 360, 450, 468, 491, 707, 714], "ζ = 1/4*": [-170, -96, 63, 79, 140, 143, 155, 167, 176, 206, 214, 252, 287, 305, 364, 397, 437, 455, 522, 649, 676], "ζ = 3/8*": [-240, -105, 77, 113, 143, 148, 150, 180, 207, 264, 265, 274, 289, 296, 321, 359, 402, 530, 543, 578, 631], "ζ = 1/2": [-267, -105, 82, 136, 144, 146, 147, 180, 235, 267, 269, 282, 290, 296, 304, 355, 386, 538, 548, 558, 610]}, "(0, 0, ζ)": {"ζ = 0": [-87, -87, 0, 0, 0, 53, 145, 145, 179, 179, 179, 226, 261, 308, 308, 355, 467, 467, 487, 729, 729], "ζ = 1/4*": [-86, -86, 6, 6, 36, 70, 138, 138, 186, 186, 203, 204, 258, 307, 307, 365, 467, 467, 490, 729, 729], "ζ = 1/2*": [-84, -84, 13, 13, 46, 106, 124, 124, 152, 197, 197, 231, 277, 306, 306, 380, 467, 467, 495, 729, 729], "ζ = 3/4*": [-81, -81, 19, 19, 50, 87, 112, 112, 136, 206, 206, 220, 305, 305, 326, 392, 467, 467, 497, 729, 729], "ζ = 1": [-80, -80, 22, 22, 41, 51, 107, 107, 149, 209, 209, 212, 304, 304, 347, 395, 467, 467, 496, 729, 729]}}, "density_of_states": {"bin_width_cm-1": 40, "percent_of_modes": [1, 7, 5, 12, 10, 7, 8, 7, 3, 7, 5, 4, 4, 3, 2, 2, 2, 2, 2], "percent_imaginary": 9.8}, "mean_frequency_cm-1": null, "zero_point_energy_meV_per_atom": null, "vibrational_entropy_J_per_K_mol_atoms": null, "isochoric_heat_capacity_J_per_K_mol_atoms": null}, "ground_state": {"method": "r²SCAN", "program": "our DFT code", "energy_above_hull_meV_per_atom": 121, "magnetic_order": "none"}, "notes_on_the_results": {"notes": ["The imaginary modes weren't calculated again with more k-points, although too few can make one where the bands are steep.", "There are imaginary modes at 4 of the 4 wavevectors that were calculated. The lowest calculated mode is 267i cm⁻¹ at q = (1/2, 1/2, 0). It has 100% of its kinetic energy on O, and moves the atoms mostly perpendicular to c. O moves furthest. So the crystal, as calculated, would distort at 0 K.", "The sums over the modes don't count as values, since they need every mode to be real. With every imaginary mode, which is 9.8% of all, taken as a real one of the same size, the sums over the zone give a mean frequency of 280 cm⁻¹, a zero-point energy of 52.2 meV per atom, and at 298 K an entropy of 25.9 and a heat capacity of 20.8 J/(K·mol of atoms).", "It's calculated as a metal, without LO–TO splitting, so if the real crystal has a gap, the top of each band of modes may be too low.", "The remaining notes are on the crystal's structure and ground state.", "By the formula's charges, there are holes on its Ag or its anions, which r²SCAN may spread too far. So the real crystal may have moments or a gap, as most other salts with such holes do in our calculations."]}, "run_times": {"this_property": ["Our DFT code, r²SCAN single point (7 atoms, 1,152 k-points): 14 s on 4 vCPUs (AMD EPYC).", "Our DFT code, r²SCAN single point, 23 runs: from 16 s (7 atoms, 1,152 k-points) to 43 s (14 atoms, 576 k-points) on 16 vCPUs (AMD EPYC), summing to 11 min.", "phonopy, phonon spectrum and thermal properties from given force constants (7 atoms): 1 s on 4 vCPUs (AMD EPYC).", "phonopy, phonon density of states from given force constants (7 atoms): 1 s on 4 vCPUs (AMD EPYC).", "phonopy, phonon dispersion from given force constants (7 atoms): 2 s on 4 vCPUs (AMD EPYC).", "Together these used 3.0 vCPU-hours."]}}